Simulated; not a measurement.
{"property": "nucleation of a metal on a surface: a small cluster, flat against heaped", "metal": "Ti", "atoms": 3, "substrate": "W(110)", "series": ["Ti clusters on W(110), by the number of atoms", "Clusters of 3 atoms on W(110), by the metal", "Clusters of 3 Ti atoms, by the substrate"], "slab": "The slab was cut from the bulk crystal, and its lowest 48 atoms are held. Its cell has 96 atoms.", "method": "Plane-wave PAW DFT, with a dipole correction, a 3×3 k-mesh and 0.15 eV of Gaussian smearing, from which the energies are extrapolated to none. r²SCAN+rVV10 (cutoff 450 eV) chose the structures. RPBE (420 eV) and PBEsol (420 eV) relaxed those again wherever they give a value, with no wider search. Each of these has its own lattice constant. In the DFT code each final energy had a search for lower electronic states with collinear spins, which doesn't try every magnetic order. There is no spin–orbit, zero-point or thermal term, and no vibrations were calculated. The free atom is in each method's lowest state, which needn't be the real atom's.", "search": "The learned potentials PET-MAD-S v1.6.0 and PET-OMat-S v1.0.0 (with D3) relaxed 200 random, grown and altered starts, and any that split or came within 4.3 Å of its periodic image was dropped. r²SCAN+rVV10 at 450 eV on a 2×2 k-mesh shifted off Γ began to relax 4 of their low structures, and went on with 3, of which 1 had the full settings. A potential also chose some of the relaxations' steps, but every structure here ends on DFT's own forces (at most 0.06 eV/Å, or 0.08 in the other relaxed methods).", "definitions": "A cluster is heaped if an atom sits on top of others, or stands over 1.2 Å above one and clearly further from the slab, so an upright one counts. Any other is called flat, and can be tilted, puckered or even three-dimensional. Either may be a saddle. One under which a bond of the slab has parted counts apart, as reacted. Reactions, alloying and defects weren't searched for. But for their difference, the energies are of the lower of flat and heaped, and a positive binding is a gain.", "known_errors": "This method missed our own marks against measurements. In r²SCAN+rVV10, dimers' binding on metals had a median error of 47% (0.09 eV; always guessing the measured median gives 34%), too strong in 6 of 14, with the right sign in 10 of 11 changes over 0.1 eV. Lone atoms' binding, nearly all on metals, had a median error of 26% (0.53 eV; always guessing the measured median gives 15%), too strong in 21 of 26, with the right sign in 48 of 62 changes over 0.1 eV. Whether the flat cluster of six is the lower gave the observed wetting in 50 of 59 pairs, and wrongly said 'wets' in 9 and 'does not wet' in 0, while guessing that metals alone are wetted gets 50. No nitride, silica or passivated face was among these. A search of twice the effort from another seed, on 25 random pairs of this sort, ended over 0.1 eV lower for 8 of 129 structures and as much higher for 1 (by at most 1.2 eV, or 11% of that one's binding against free atoms). It found 6 forms that the first hadn't, and missed 3. With a denser mesh (and a metal one layer thicker) or a wider sheet, the binding per atom of 12 clusters of four against free atoms moved by at most 0.09 eV (2%). Heaped less flat moved by at most 0.11 eV (10% of its mean size), but for one case whose new search missed the lowest heap, by 2.0 eV.", "energies_eV": {"binding per atom, against lone adatoms": {"r²SCAN+rVV10": 0.11, "RPBE": 0.19, "PBEsol": 0.27}, "binding of the last atom, against a lone adatom": {"r²SCAN+rVV10": 0.3, "RPBE": 0.37, "PBEsol": 0.49}, "energy per atom over the bulk metal": {"r²SCAN+rVV10": -0.38, "RPBE": -0.3, "PBEsol": -0.29}, "binding per atom, against free atoms": {"r²SCAN+rVV10": 5.25, "RPBE": 5.11, "PBEsol": 6.12}}, "agreement_on_the_sign": {"binding per atom, against lone adatoms": "all 3 methods agree"}, "forms_not_found": {"heaped": "Of the heaped structures that r²SCAN+rVV10 followed, 1 became flat."}, "structures_in_r²SCAN+rVV10": {"surface_cell_ang": [[10.95, -7.74], [7.3, 10.33]], "flat": {"shape": "planar", "raised_atoms": 0, "distances_between_neighbours_ang": [2.8, 2.8, 3.13], "each_atom's_nearest_in_the_slab_ang": ["W 2.56, W 2.62", "W 2.56, W 2.62", "W 2.61, W 2.61, W 2.94"], "heights_over_the_clean_slab's_highest_atom_but_H_ang": [2.06, 2.06, 2.1], "largest_move_of_a_slab_atom_but_H_ang": 0.07, "bader_charge_e": 2.17, "atoms'_Hirshfeld_moments_muB": [0.7, 0.7, 0.9], "moment_of_the_cell_muB": 2.4, "work_function_eV": 3.95, "binding_within_the_cluster_lifted_off_and_frozen_eV": 3.0, "binding_of_that_frozen_cluster_to_the_slab_eV": 12.75, "distance_to_its_periodic_image_ang": 9.5, "atoms_from_its_middle_ang": ["Ti 0.27 1.72 -0.01", "Ti -1.53 -0.83 -0.01", "Ti 1.26 -0.89 0.03"], "nearest_slab_atoms_ang": ["W -0.64 0.45 -2.05", "W 0.24 -2.15 -2.01", "W 2.10 0.49 -2.01", "W -2.49 -2.15 -2.07", "W 1.19 3.06 -2.07", "W 2.99 -2.11 -2.02", "W -3.38 0.45 -2.02", "W -1.55 3.04 -2.02"]}}, "lone_adatom": {"binding_against_the_free_atom_eV": {"r²SCAN+rVV10": 5.14, "RPBE": 4.92, "PBEsol": 5.85}, "in_r²SCAN+rVV10": {"each_atom's_nearest_in_the_slab_ang": ["W 2.57, W 2.57, W 2.93, W 2.93"], "heights_over_the_clean_slab's_highest_atom_but_H_ang": [2.0], "largest_move_of_a_slab_atom_but_H_ang": 0.07, "bader_charge_e": 0.85, "atoms'_Hirshfeld_moments_muB": [1.2], "moment_of_the_cell_muB": 1.5, "work_function_eV": 4.42}}, "free_atom's_unpaired_electrons": {"r²SCAN+rVV10": 4.0, "RPBE": 3.7, "PBEsol": 4.0}, "bulk_metal_cohesive_energy_eV": {"r²SCAN+rVV10": 4.87, "RPBE": 4.81, "PBEsol": 5.82}, "clean_slab_in_r²SCAN+rVV10": {"work_function_eV": 4.98}, "other_runs": "Those of the lone adatom, the clean slab and the other references are in this pair's record of two atoms, and each smaller cluster's in its own.", "run_times": ["search for a cluster's structures on the learned potential PET-MAD-S v1.6.0 (99 atoms): 217 s on 8 vCPUs (AMD EPYC).", "search for a cluster's structures on the learned potential PET-OMat-S v1.0.0 (99 atoms): 265 s on 8 vCPUs (Intel Xeon).", "r²SCAN+rVV10 points of a first look at a cluster (first steps chosen on PET-MAD-S v1.6.0, corrected to them), in the DFT code, 2 runs (99 atoms): 335 to 760 s each on 16 vCPUs (AMD EPYC, Intel Xeon).", "r²SCAN+rVV10 points of a first look at a cluster (first steps chosen on PET-OMat-S v1.0.0, corrected to them), in the DFT code, 2 runs (99 atoms): 273 to 425 s each on 16 vCPUs (AMD EPYC, Intel Xeon).", "r²SCAN+rVV10 points that relax a cluster (first steps chosen on PET-OMat-S v1.0.0, corrected to them), in the DFT code (99 atoms): 1,400 s on 16 vCPUs (AMD EPYC).", "r²SCAN+rVV10 points that relax a cluster, with the search for lower states (first steps chosen on PET-MAD-S v1.6.0, corrected to them), in the DFT code (99 atoms): 932 s on 32 vCPUs (AMD EPYC).", "RPBE points that relax a cluster, with the search for lower states (first steps chosen on PET-MAD-S v1.6.0, corrected to them), in the DFT code (99 atoms): 467 s on 32 vCPUs (AMD EPYC).", "PBEsol points that relax a cluster, with the search for lower states (first steps chosen on PET-MAD-S v1.6.0, corrected to them), in the DFT code (99 atoms): 345 s on 32 vCPUs (AMD EPYC).", "r²SCAN+rVV10 single points of a cluster lifted off its slab, with the search for lower states, in the DFT code (3 atoms): 347 s on 8 vCPUs (AMD EPYC)."]}